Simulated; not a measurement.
{"property": "nucleation of a metal on a surface: a small cluster, flat against heaped", "metal": "Zn", "atoms": 3, "substrate": "hydroxylated monoclinic HfO₂(-111), with 2.3 terminal OH and 2.3 bridging OH per nm²", "series": ["Zn clusters on hydroxylated monoclinic HfO₂(-111), with 2.3 terminal OH and 2.3 bridging OH per nm², by the number of atoms", "Clusters of 3 atoms on hydroxylated monoclinic HfO₂(-111), with 2.3 terminal OH and 2.3 bridging OH per nm², by the metal", "Clusters of 3 Zn atoms, by the substrate"], "slab": "The slab was cut from the bulk crystal, with 3 trilayers, of which the lowest is held. Water was split on it, at places that were sought with the learned potential PET-MAD and ranked in r²SCAN+rVV10. Its back has the same ending, which is held too. Its cell has 126 atoms. A terminal OH can lean over to bridge two Hf at almost no change of energy, so an adsorbate can move it. On the like face of ZrO₂ every OH is bridging.", "method": "Plane-wave PAW DFT, with a dipole correction, a 2×2 k-mesh and 0.03 eV of Gaussian smearing, from which the energies are extrapolated to none. r²SCAN+rVV10 (cutoff 570 eV) chose the structures. PBEsol (510 eV) and rev-vdW-DF2 (510 eV) relaxed those again wherever they give a value, with no wider search. All are on r²SCAN+rVV10's lattice. In the DFT code each final energy had a search for lower electronic states with collinear spins, which doesn't try every magnetic order. There is no spin–orbit, zero-point or thermal term, and no vibrations were calculated. The free atom is in each method's lowest state, which needn't be the real atom's.", "search": "The learned potentials PET-MAD-S v1.6.0 and PET-OMat-S v1.0.0 (with D3) and a third one relaxed 390 random, grown and altered starts, and any that split or came within 4.3 Å of its periodic image was dropped. r²SCAN+rVV10 at 450 eV on a 1×1 k-mesh shifted off Γ began to relax 21 of their low structures, and went on with 9, of which 4 had the full settings. A potential also chose some of the relaxations' steps, but every structure here ends on DFT's own forces (at most 0.06 eV/Å, or 0.08 in the other relaxed methods).", "definitions": "A cluster is heaped if an atom sits on top of others, or stands over 1.2 Å above one and clearly further from the slab, so an upright one counts. Any other is called flat, and can be tilted, puckered or even three-dimensional. Either may be a saddle. One under which a bond of the slab has parted counts apart, as reacted. Reactions, alloying and defects weren't searched for. But for their difference, the energies are of the lower of flat and heaped, and a positive binding is a gain.", "known_errors": "This method missed our own marks against measurements. In r²SCAN+rVV10, dimers' binding on metals had a median error of 47% (0.09 eV; always guessing the measured median gives 34%), too strong in 6 of 14, with the right sign in 10 of 11 changes over 0.1 eV. Lone atoms' binding, nearly all on metals, had a median error of 26% (0.53 eV; always guessing the measured median gives 15%), too strong in 21 of 26, with the right sign in 48 of 62 changes over 0.1 eV. Whether the flat cluster of six is the lower gave the observed wetting in 50 of 59 pairs, and wrongly said 'wets' in 9 and 'does not wet' in 0, while guessing that metals alone are wetted gets 50. No nitride, silica or passivated face was among these. A search of twice the effort from another seed, on 25 random pairs of this sort, ended over 0.1 eV lower for 8 of 129 structures and as much higher for 1 (by at most 1.2 eV, or 11% of that one's binding against free atoms). It found 6 forms that the first hadn't, and missed 3. With a denser mesh (and a metal one layer thicker) or a wider sheet, the binding per atom of 12 clusters of four against free atoms moved by at most 0.09 eV (2%). Heaped less flat moved by at most 0.11 eV (10% of its mean size), but for one case whose new search missed the lowest heap, by 2.0 eV.", "energies_eV": {"heaped less flat, for the whole cluster (positive if flat is lower)": {"r²SCAN+rVV10": 0.13, "PBEsol": 0.01, "rev-vdW-DF2": 0.03}, "binding per atom, against lone adatoms": {"r²SCAN+rVV10": 0.08, "PBEsol": 0.11, "rev-vdW-DF2": 0.0}, "binding of the last atom, against a lone adatom": {"r²SCAN+rVV10": 0.15, "PBEsol": 0.2, "rev-vdW-DF2": 0.0}, "energy per atom over the bulk metal": {"r²SCAN+rVV10": 1.13, "PBEsol": 1.15, "rev-vdW-DF2": 0.81}, "binding per atom, against free atoms": {"r²SCAN+rVV10": 0.56, "PBEsol": 0.43, "rev-vdW-DF2": 0.29}}, "agreement_on_the_sign": {"heaped less flat, for the whole cluster (positive if flat is lower)": "too close to tell, as a value is within 0.05 eV of zero", "binding per atom, against lone adatoms": "too close to tell, as a value is within 0.04 eV of zero"}, "structures_in_r²SCAN+rVV10": {"surface_cell_ang": [[11.87, 0.0], [-4.94, 11.03]], "flat": {"shape": "planar", "raised_atoms": 0, "distances_between_neighbours_ang": [2.54, 2.56], "each_atom's_nearest_in_the_slab_ang": ["O 2.23", "O 2.16", "O 2.59, H 2.71, Hf 2.93"], "heights_over_the_clean_slab's_highest_atom_but_H_ang": [1.16, 0.81, 0.98], "largest_move_of_a_slab_atom_but_H_ang": 0.25, "bader_charge_e": 0.26, "atoms'_Hirshfeld_moments_muB": [0.0, 0.0, 0.0], "moment_of_the_cell_muB": 0.0, "highest_filled_and_lowest_empty_level_on_the_mesh_from_the_vacuum_eV": [-4.36, -2.56], "binding_within_the_cluster_lifted_off_and_frozen_eV": 0.21, "binding_of_that_frozen_cluster_to_the_slab_eV": 1.45, "distance_to_its_periodic_image_ang": 8.4, "atoms_from_its_middle_ang": ["Zn -0.37 1.06 0.17", "Zn -1.60 -1.12 -0.17", "Zn 1.98 0.06 0.00"], "nearest_slab_atoms_ang": ["O 0.00 -2.37 -0.90", "O -0.67 2.45 -1.55", "O 2.16 1.48 -2.16", "H -0.14 3.26 -1.24", "H 0.84 -2.36 -0.42", "O -0.81 -0.15 -2.75", "Hf 3.27 -0.46 -2.57", "Hf -2.87 -0.73 -2.82", "O -1.72 -2.55 -2.92", "H -0.81 -4.22 -1.16"]}, "heaped": {"shape": "planar", "raised_atoms": 1, "distances_between_neighbours_ang": [2.66, 2.67, 2.69], "each_atom's_nearest_in_the_slab_ang": ["O 2.90, Hf 3.08, H 3.11, O 3.23", "O 3.67", "O 2.14"], "heights_over_the_clean_slab's_highest_atom_but_H_ang": [1.32, 3.29, 0.92], "largest_move_of_a_slab_atom_but_H_ang": 0.22, "bader_charge_e": 0.15, "atoms'_Hirshfeld_moments_muB": [0.0, 0.0, 0.0], "moment_of_the_cell_muB": 0.0, "highest_filled_and_lowest_empty_level_on_the_mesh_from_the_vacuum_eV": [-4.97, -2.73], "binding_within_the_cluster_lifted_off_and_frozen_eV": 0.47, "binding_of_that_frozen_cluster_to_the_slab_eV": 1.06, "distance_to_its_periodic_image_ang": 10.4, "atoms_from_its_middle_ang": ["Zn -1.09 -0.96 -0.52", "Zn 0.50 -0.13 1.44", "Zn 0.59 1.09 -0.92"], "nearest_slab_atoms_ang": ["O 2.27 0.06 -1.76", "H 3.11 0.04 -1.29", "O -1.86 0.20 -3.07", "O 0.53 -0.08 -3.74", "O 1.44 2.31 -3.61", "Hf -0.75 -1.68 -3.49", "Hf -0.60 1.76 -3.71", "H 1.50 -1.78 -2.03", "O 0.99 -2.47 -2.48"]}}, "lone_adatom": {"binding_against_the_free_atom_eV": {"r²SCAN+rVV10": 0.47, "PBEsol": 0.32, "rev-vdW-DF2": 0.29}, "in_r²SCAN+rVV10": {"each_atom's_nearest_in_the_slab_ang": ["O 2.28"], "heights_over_the_clean_slab's_highest_atom_but_H_ang": [0.89], "largest_move_of_a_slab_atom_but_H_ang": 0.2, "bader_charge_e": 0.09, "atoms'_Hirshfeld_moments_muB": [0.0], "moment_of_the_cell_muB": 0.0, "highest_filled_and_lowest_empty_level_on_the_mesh_from_the_vacuum_eV": [-5.34, -2.2]}}, "free_atom's_unpaired_electrons": {"r²SCAN+rVV10": 0.0, "PBEsol": 0.0, "rev-vdW-DF2": 0.0, "HSE06+D3(BJ)": 0.0}, "bulk_metal_cohesive_energy_eV": {"r²SCAN+rVV10": 1.69, "PBEsol": 1.58, "rev-vdW-DF2": 1.1}, "clean_slab_in_r²SCAN+rVV10": {"band_edges_from_the_vacuum_on_a_2x2_mesh_through_Gamma_eV": [-7.01, -2.15]}, "other_runs": "Those of the lone adatom, the clean slab and the other references are in this pair's record of two atoms, and each smaller cluster's in its own.", "run_times": ["relaxations with a learned potential, and not DFT, 4 runs (129 atoms): 1 to 36 s each on one shared H100.", "search for a cluster's structures on the learned potential PET-MAD-S v1.6.0 (129 atoms): 1,309 s on 8 vCPUs (AMD EPYC).", "search for a cluster's structures on the learned potential PET-OMat-S v1.0.0 (129 atoms): 678 s on 8 vCPUs (AMD EPYC).", "r²SCAN+rVV10 points of a first look at a cluster, in the DFT code, 8 runs (129 atoms): 13 to 17 s each on one H100.", "r²SCAN+rVV10 points of a first look at a cluster (first steps chosen on PET-MAD-S v1.6.0, corrected to them), in the DFT code, 6 runs (129 atoms): 25 to 31 s each on one H100.", "r²SCAN+rVV10 points of a first look at a cluster (first steps chosen on PET-OMat-S v1.0.0, corrected to them), in the DFT code, 7 runs (129 atoms): 21 to 24 s each on one H100.", "r²SCAN+rVV10 points that relax a cluster (first steps chosen on PET-OMat-S v1.0.0, corrected to them), in the DFT code, 3 runs (129 atoms): 25 to 64 s each on one H100.", "r²SCAN+rVV10 points that relax a cluster, in the DFT code, 4 runs (129 atoms): 16 to 36 s each on one H100.", "r²SCAN+rVV10 points that relax a cluster (first steps chosen on PET-MAD-S v1.6.0, corrected to them), in the DFT code, 2 runs (129 atoms): 52 to 68 s each on one H100.", "r²SCAN+rVV10 points that relax a cluster, with the search for lower states, in the DFT code, 3 runs (129 atoms): 46 to 56 s each on one H100.", "r²SCAN+rVV10 points that relax a cluster, with the search for lower states (first steps chosen on PET-OMat-S v1.0.0, corrected to them), in the DFT code (129 atoms): 56 s on one H100.", "PBEsol points that relax a cluster, with the search for lower states, in the DFT code, 2 runs (129 atoms): 25 to 30 s each on one H100.", "rev-vdW-DF2 points that relax a cluster, with the search for lower states, in the DFT code, 2 runs (129 atoms): 36 to 37 s each on one H100.", "r²SCAN+rVV10 single points of a cluster lifted off its slab, with the search for lower states, in the DFT code, 2 runs (3 atoms): 10 s each on one H100."]}